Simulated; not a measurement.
{"series": "Ni clusters on bare NiAl(110)", "what_changes": "the number of atoms", "about": "These values are gathered from the members' own records, and the series may have further members that aren't given here. A pair of members is compared in the methods that have both. The methods disagree on it if two put it in opposite orders, each by more than any stated margin, and it's otherwise too close to tell if one is within that margin. Signs are counted likewise. A percentage is null where the mean size is within the margin. Agreement between methods doesn't show that they're right.", "quantities": [{"quantity": "binding of the last atom, against a lone adatom, in eV", "methods_and_checks": ["Slab DFT in our DFT code, on the lowest flat and heaped clusters that a search with learned potentials and DFT found. Each semilocal method relaxed those, and any hybrid's or VASP's values are single points. A positive binding is a gain. One that breaks or much stretches a bond of the slab counts as reacted, and is used only where no other was found, or where most clusters react. A cluster is heaped if an atom sits on top of others, or stands over 1.2 Å above one and clearly further from the slab, so an upright one counts. Any other is called flat, and can be tilted, puckered or even three-dimensional. Either may be a saddle. This method missed our own marks against measurements. In r²SCAN+rVV10, dimers' binding on metals had a median error of 47% (0.09 eV; always guessing the measured median gives 34%), too strong in 6 of 14, with the right sign in 10 of 11 changes over 0.1 eV. Lone atoms' binding, nearly all on metals, had a median error of 26% (0.53 eV; always guessing the measured median gives 15%), too strong in 21 of 26, with the right sign in 48 of 62 changes over 0.1 eV. Whether the flat cluster of six is the lower gave the observed wetting in 50 of 59 pairs, and wrongly said 'wets' in 9 and 'does not wet' in 0, while guessing that metals alone are wetted gets 50. No nitride, silica or passivated face was among these. The search can miss a form's lowest cluster, and the slab, its mesh or a sheet's cell can be too small. A search of twice the effort from another seed, on 25 random pairs whose surface mostly stays intact, ended over 0.1 eV lower for 8 of 129 structures and as much higher for 1 (by at most 1.2 eV, or 11% of that one's binding against free atoms). It found 6 forms that the first hadn't, and missed 3. With a denser mesh (and a metal one layer thicker) or a wider sheet, the binding per atom of 12 clusters of four against free atoms moved by at most 0.09 eV (2%). Heaped less flat moved by at most 0.11 eV (10% of its mean size), but for one case whose new search missed the lowest heap, by 2.0 eV."], "members": [{"member": "2 atoms", "r²SCAN+rVV10": 0.24, "RPBE": 0.15}, {"member": "3 atoms", "r²SCAN+rVV10": 0.52, "RPBE": 0.36}, {"member": "4 atoms", "note": "Its own record lists doubts.", "r²SCAN+rVV10": 0.6, "RPBE": 0.49}, {"member": "5 atoms", "note": "Its own record lists doubts.", "r²SCAN+rVV10": 0.56, "RPBE": 0.49}, {"member": "6 atoms", "note": "Its own record lists doubts.", "r²SCAN+rVV10": 0.68, "RPBE": 0.56}], "agreement": {"margin": 0.05, "RPBE against r²SCAN+rVV10": {"on_each_member's_sign": {"agree": 5, "disagree": 0}, "on_each_pair's_order": {"agree": 8, "disagree": 0, "too_close_to_tell": 2}, "mean_difference": -0.11, "mean_absolute_difference_as_percent_of_the_mean_size": 21.2, "mean_absolute_difference_in_changes_between_members_as_percent_of_their_mean_size": 21.9}}}, {"quantity": "energy per atom over the bulk metal, in eV", "methods_and_checks": ["Slab DFT in our DFT code, on the lowest flat and heaped clusters that a search with learned potentials and DFT found. Each semilocal method relaxed those, and any hybrid's or VASP's values are single points. A positive binding is a gain. One that breaks or much stretches a bond of the slab counts as reacted, and is used only where no other was found, or where most clusters react. A cluster is heaped if an atom sits on top of others, or stands over 1.2 Å above one and clearly further from the slab, so an upright one counts. Any other is called flat, and can be tilted, puckered or even three-dimensional. Either may be a saddle. This method missed our own marks against measurements. In r²SCAN+rVV10, dimers' binding on metals had a median error of 47% (0.09 eV; always guessing the measured median gives 34%), too strong in 6 of 14, with the right sign in 10 of 11 changes over 0.1 eV. Lone atoms' binding, nearly all on metals, had a median error of 26% (0.53 eV; always guessing the measured median gives 15%), too strong in 21 of 26, with the right sign in 48 of 62 changes over 0.1 eV. Whether the flat cluster of six is the lower gave the observed wetting in 50 of 59 pairs, and wrongly said 'wets' in 9 and 'does not wet' in 0, while guessing that metals alone are wetted gets 50. No nitride, silica or passivated face was among these. The search can miss a form's lowest cluster, and the slab, its mesh or a sheet's cell can be too small. A search of twice the effort from another seed, on 25 random pairs whose surface mostly stays intact, ended over 0.1 eV lower for 8 of 129 structures and as much higher for 1 (by at most 1.2 eV, or 11% of that one's binding against free atoms). It found 6 forms that the first hadn't, and missed 3. With a denser mesh (and a metal one layer thicker) or a wider sheet, the binding per atom of 12 clusters of four against free atoms moved by at most 0.09 eV (2%). Heaped less flat moved by at most 0.11 eV (10% of its mean size), but for one case whose new search missed the lowest heap, by 2.0 eV."], "members": [{"member": "2 atoms", "r²SCAN+rVV10": 1.08, "RPBE": 0.82}, {"member": "3 atoms", "r²SCAN+rVV10": 0.95, "RPBE": 0.73}, {"member": "4 atoms", "note": "Its own record lists doubts.", "r²SCAN+rVV10": 0.86, "RPBE": 0.65}, {"member": "5 atoms", "note": "Its own record lists doubts.", "r²SCAN+rVV10": 0.82, "RPBE": 0.6}, {"member": "6 atoms", "note": "Its own record lists doubts.", "r²SCAN+rVV10": 0.77, "RPBE": 0.56}], "agreement": {"margin": 0.04, "RPBE against r²SCAN+rVV10": {"on_each_member's_sign": {"agree": 5, "disagree": 0}, "on_each_pair's_order": {"agree": 8, "disagree": 0, "too_close_to_tell": 2}, "mean_difference": -0.224, "mean_absolute_difference_as_percent_of_the_mean_size": 25.0, "mean_absolute_difference_in_changes_between_members_as_percent_of_their_mean_size": 14.7}}}, {"quantity": "heaped less flat, for the whole cluster (positive if flat is lower), in eV", "methods_and_checks": ["Slab DFT in our DFT code, on the lowest flat and heaped clusters that a search with learned potentials and DFT found. Each semilocal method relaxed those, and any hybrid's or VASP's values are single points. A positive binding is a gain. One that breaks or much stretches a bond of the slab counts as reacted, and is used only where no other was found, or where most clusters react. A cluster is heaped if an atom sits on top of others, or stands over 1.2 Å above one and clearly further from the slab, so an upright one counts. Any other is called flat, and can be tilted, puckered or even three-dimensional. Either may be a saddle. This method missed our own marks against measurements. In r²SCAN+rVV10, dimers' binding on metals had a median error of 47% (0.09 eV; always guessing the measured median gives 34%), too strong in 6 of 14, with the right sign in 10 of 11 changes over 0.1 eV. Lone atoms' binding, nearly all on metals, had a median error of 26% (0.53 eV; always guessing the measured median gives 15%), too strong in 21 of 26, with the right sign in 48 of 62 changes over 0.1 eV. Whether the flat cluster of six is the lower gave the observed wetting in 50 of 59 pairs, and wrongly said 'wets' in 9 and 'does not wet' in 0, while guessing that metals alone are wetted gets 50. No nitride, silica or passivated face was among these. The search can miss a form's lowest cluster, and the slab, its mesh or a sheet's cell can be too small. A search of twice the effort from another seed, on 25 random pairs whose surface mostly stays intact, ended over 0.1 eV lower for 8 of 129 structures and as much higher for 1 (by at most 1.2 eV, or 11% of that one's binding against free atoms). It found 6 forms that the first hadn't, and missed 3. With a denser mesh (and a metal one layer thicker) or a wider sheet, the binding per atom of 12 clusters of four against free atoms moved by at most 0.09 eV (2%). Heaped less flat moved by at most 0.11 eV (10% of its mean size), but for one case whose new search missed the lowest heap, by 2.0 eV."], "members": [{"member": "3 atoms", "r²SCAN+rVV10": 1.98, "RPBE": 1.68}, {"member": "4 atoms", "note": "Its own record lists doubts.", "r²SCAN+rVV10": 0.65, "RPBE": 0.57}, {"member": "5 atoms", "note": "Its own record lists doubts.", "r²SCAN+rVV10": 0.31, "RPBE": 0.45}, {"member": "6 atoms", "note": "Its own record lists doubts.", "r²SCAN+rVV10": 0.2, "RPBE": 0.33}], "agreement": {"margin": 0.05, "RPBE against r²SCAN+rVV10": {"on_each_member's_sign": {"agree": 4, "disagree": 0}, "on_each_pair's_order": {"agree": 6, "disagree": 0}, "mean_difference": -0.0275, "mean_absolute_difference_as_percent_of_the_mean_size": 20.7, "mean_absolute_difference_in_changes_between_members_as_percent_of_their_mean_size": 26.9}}}]}